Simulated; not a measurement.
{"series": "Adsorption of the compounds MF4 on β-Si₃N₄(0001) with 6.0 NH₂ and 6.0 NH per nm²", "what_changes": "the central atom M", "about": "These values are gathered from the members' own records, and the series may have further members that aren't given here. A pair of members is compared in the methods that have both. The methods disagree on it if two put it in opposite orders, each by more than any stated margin, and it's otherwise too close to tell if one is within that margin. Signs are counted likewise. A percentage is null where the mean size is within the margin. Agreement between methods doesn't show that they're right.", "quantities": [{"quantity": "adsorption energy, in eV", "methods_and_checks": ["Plane-wave PAW DFT, with one adsorbate in a periodic slab's cell. A learned potential proposed the poses, r²SCAN+rVV10 relaxed the best, and the other functionals took its lowest structure, which they relaxed again on metals and left as it was elsewhere, so another form may be lower in them. Each value is for the lowest structure found in which the adsorbate stays whole, counted from the clean slab and the free adsorbate, and is negative for binding. A member that reacted in every start, or in effect in its lowest structure, is missing. Reactions weren't searched for and no barrier was calculated, so a member with no remark on a lower product may be only metastable too. Members can also differ in their cell, as each one's coverage shows, and unlike surfaces in their slab's thickness and in how fully they're ended."], "members": [{"member": "CF4", "note": "0.7 per nm²; no bond to the surface; its class is unchecked against measurements", "r²SCAN+rVV10": -0.22, "rev-vdW-DF2": -0.14, "RPBE-D3": -0.12, "HSE06-D3": -0.14, "ωB97M-V": -0.2}, {"member": "SiF4", "note": "0.7 per nm²; Si bonded to the surface's N at 1.87 Å, hydrogen-bonded; its class is unchecked against measurements", "r²SCAN+rVV10": -0.8, "rev-vdW-DF2": -0.62, "RPBE-D3": -0.6, "HSE06-D3": -0.77, "ωB97M-V": -0.77}, {"member": "SF4", "note": "0.7 per nm²; S partly bonded to the surface's N at 2.29 Å; its class is unchecked against measurements", "r²SCAN+rVV10": -0.67, "rev-vdW-DF2": -0.63, "RPBE-D3": -0.68, "HSE06-D3": -0.54, "ωB97M-V": -0.45}, {"member": "TiF4", "note": "0.7 per nm²; Ti bonded to the surface's N at 2.13 Å, hydrogen-bonded; its class is unchecked against measurements", "r²SCAN+rVV10": -1.26, "rev-vdW-DF2": -0.99, "RPBE-D3": -1.08, "HSE06-D3": -1.23, "ωB97M-V": -1.2}, {"member": "HfF4", "note": "0.7 per nm²; Hf bonded to the surface's N at 2.25 Å, hydrogen-bonded; its class is unchecked against measurements", "r²SCAN+rVV10": -1.62, "rev-vdW-DF2": -1.32, "RPBE-D3": -1.34, "HSE06-D3": -1.59, "ωB97M-V": -1.61}], "agreement": {"margin": 0.05, "all methods": {"on_each_member's_sign": {"agree": 5, "disagree": 0}, "on_each_pair's_order": {"agree": 9, "disagree": 1}}, "rev-vdW-DF2 against r²SCAN+rVV10": {"on_each_member's_sign": {"agree": 5, "disagree": 0}, "on_each_pair's_order": {"agree": 9, "disagree": 0, "too_close_to_tell": 1}, "mean_difference": 0.174, "mean_absolute_difference_as_percent_of_the_mean_size": 19.0, "mean_absolute_difference_in_changes_between_members_as_percent_of_their_mean_size": 20.9}, "RPBE-D3 against r²SCAN+rVV10": {"on_each_member's_sign": {"agree": 5, "disagree": 0}, "on_each_pair's_order": {"agree": 9, "disagree": 1}, "mean_difference": 0.15, "mean_absolute_difference_as_percent_of_the_mean_size": 16.8, "mean_absolute_difference_in_changes_between_members_as_percent_of_their_mean_size": 20.1}, "HSE06-D3 against r²SCAN+rVV10": {"on_each_member's_sign": {"agree": 5, "disagree": 0}, "on_each_pair's_order": {"agree": 10, "disagree": 0}, "mean_difference": 0.06, "mean_absolute_difference_as_percent_of_the_mean_size": 6.6, "mean_absolute_difference_in_changes_between_members_as_percent_of_their_mean_size": 7.4}, "ωB97M-V against r²SCAN+rVV10": {"on_each_member's_sign": {"agree": 5, "disagree": 0}, "on_each_pair's_order": {"agree": 10, "disagree": 0}, "mean_difference": 0.068, "mean_absolute_difference_as_percent_of_the_mean_size": 7.4, "mean_absolute_difference_in_changes_between_members_as_percent_of_their_mean_size": 13.6}}}]}